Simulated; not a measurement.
{"reaction": "WH2Cp2 + HCl → WHCp2Cl + H2", "what": "Protolysis in the gas: the Cl of HCl takes the place of H on W, and that leaves with its H.", "abbreviations": {"Cp": "cyclopentadienyl, C5H5"}, "about": "One reaction of two uncharged molecules in the gas. The first is a precursor for atomic layer or chemical vapour deposition, a fragment of one or the product of its earlier exchanges, and the other a co-reactant, etchant, by-product or radical that it may meet. Such reactions run where doses overlap, and are only analogues of those on a surface. The reaction was listed by rule, so the same pair may react faster in another way, and its molecules may never have been made. Each is taken as a monomer, though some, such as BH3 and many of Al's, dimerise. Formulas show which atoms are joined, and no multiple bonds.", "method": {"program": "PySCF 2.15.1, in Gaussian basis sets with density fitting. Elements beyond Kr have scalar-relativistic core potentials, and lighter ones no relativity.", "search": "The learned potential OrbMol-v2 searched each molecule's shapes, conformers and spins. It sought the path from random guesses with the bonds half made, and by drawing the free molecules together, and followed each saddle down on both sides. Isomers of one complex are taken to interconvert freely.", "structures": "The lowest few forms of each molecule and the lowest path's saddles were relaxed in ωB97X-D3(BJ), in def2-TZVP with def2-SVP on C and H. So were that path's intermediates, and the reactants' complex and the deepest one where the potential binds them by over 34 kJ/mol, in one whole spin. That functional also gave the harmonic vibrations (by finite differences), the dipoles, the Mayer bond orders and the Hirshfeld charges, whose free atoms are spherical, spin-restricted Hartree–Fock ones.", "energies": "Single points on those structures in def2-TZVPD, with no counterpoise correction. ωB97M-V is the main method, and each molecule has the spin that is lowest in it. Open shells are unrestricted, and so is a singlet saddle, pair's complex or molecule with a partly filled d shell, where ωB97X-D3(BJ) finds that lower. Those states were tested for stability only in that functional, from which the others start. The d⁰ molecules of Cr, Ru and Os were tested too, unless a doubt says otherwise, but are taken as open shells only where all four functionals prefer that by 8 kJ/mol or more, since exact exchange favours it. Other singlet molecules are restricted and untested. r²SCAN has no exact exchange, and usually puts barriers too low. Spin–orbit coupling is left out, but for the levels of free O, OH and halogen atoms, which are from separate first-order PBE0 runs in our DFT code.", "thermal_terms": "Ideal gases at 1 bar, of rigid rotors with unscaled harmonic vibrations, each in one conformer. The entropy of modes under about 100 cm⁻¹ is damped by Grimme's formula. All the methods share these terms.", "rates": "Transition-state theory from the free reactants over each saddle, with Eckart's tunnelling. That is in series with their meeting, as hard spheres 5 Å across, and with the products' parting, by detailed balance with such a meeting (or for a single product, with its falling apart at kT/h). They're forward rates, in the limit of high pressure, with any complex in a steady state. An error of 10 kJ/mol changes one eightfold at 300 °C. The shared entropies' error can be tenfold too, and isn't in the spread."}, "known_errors": ["Against measurements on small molecules, ωB97M-V missed three of our five marks. Its reaction enthalpies are off by 7 kJ/mol on average (8%) in 27 cases with no transition metal, which passed, and by 20 (24%) in 14 with one, which missed. Its 16 rates of abstraction are off threefold on average, which passed. Its 12 other rates are off twentyfold, and their changes between like cases by 106%, which missed. The worst are its only two of transition metals: Ti(NMe2)4 with NH3 is ten million times too slow, for no known reason, and Fe(CO)4 with H2, which changes spin, 20,000 times too fast. Its 20 activation energies are off by 7 kJ/mol (42%), which missed. In that order CCSD(T), which lacks that Ti case, is off by 6%, 16%, elevenfold, eightfold and 21%. Four more cases have no calculated rate. Nearly all the rates are of silanes and germanes, and none is of Mo, W, Ru, Rh or Ir, nor of an exchange between centres, a silylation, an addition to an oxo or a transfer of O.", "In 47 random cases with a rate, most of them small, a separate search from other random starts gave one over ten times higher in 1 (2%), by 300,000 times, and over ten times lower in 2.", "DFT refines only the potential's lowest saddle for a stage, unless that fails. "], "molecules": {"WH2Cp2": {"spin": "singlet", "reacting_bonds": ["W–H 1.70 Å, order 0.90"], "charges_e": ["W +0.17"], "dipole_D": 1.55, "symmetry_number": 2}, "HCl": {"spin": "singlet", "reacting_bonds": ["H–Cl 1.28 Å, order 0.99"], "dipole_D": 1.26, "symmetry_number": 1}, "WHCp2Cl": {"spin": "singlet", "reacting_bonds": ["W–Cl 2.45 Å, order 0.83"], "charges_e": ["W +0.27"], "dipole_D": 4.78, "symmetry_number": 1}, "H2": {"spin": "singlet", "reacting_bonds": ["H–H 0.76 Å, order 1.00"], "dipole_D": 0.0, "symmetry_number": 2}}, "reaction_enthalpy_at_298_K_kJ_mol": {"ωB97M-V": -53.7, "PW6B95-D3(BJ)": -59.5, "PBE0-D3(BJ)": -51.5, "r²SCAN-D4": -58.9, "range": "8.0 kJ/mol, 14% of their mean size", "signs": "agree"}, "of_which_zero_point_kJ_mol": -6.7, "reaction_entropy_at_298_K_J_mol_K": -22.7, "ωB97M-V_reaction_free_energy_at_1_bar_kJ_mol": {"100 °C": -45.2, "200 °C": -43.0, "300 °C": -41.1, "400 °C": -39.3}, "paths": [{"whole_spin": "singlet", "tries": 232, "path": "The lowest found. A lower one may exist.", "stages": [{"imaginary_mode_cm-1": "629i", "enthalpy_over_the_free_reactants_at_298_K_kJ_mol": {"ωB97M-V": 113.4, "PW6B95-D3(BJ)": 104.5, "PBE0-D3(BJ)": 112.7, "r²SCAN-D4": 105.1, "range": "8.9 kJ/mol, 8% of their mean size", "signs": "agree"}, "of_which_zero_point_kJ_mol": 1.6, "entropy_at_298_K_J_mol_K": -132.3, "parting": ["W–H 2.34 Å, order 0.18", "H–Cl 2.19 Å, order 0.05"], "forming": ["W–Cl 3.13 Å, order 0.46", "H–H 0.79 Å, order 0.78"], "other_bonds_between_the_two": ["W–H 2.39 Å, order 0.16"], "charge_on_the_first_reactants_atoms_e": 0.53, "structure_Å": "W 0.00 0.00 0.00; C 1.04 -0.99 1.86; H 0.57 -1.85 2.34; C 1.90 -1.09 0.74; H 2.22 -2.02 0.28; C 2.19 0.25 0.31; H 2.89 0.52 -0.47; C 1.48 1.17 1.16; H 1.55 2.26 1.16; C 0.77 0.37 2.13; H 0.15 0.75 2.94; C 0.00 -0.69 -2.21; H 0.45 -1.64 -2.50; C 0.65 0.58 -2.04; H 1.68 0.80 -2.32; C -0.31 1.54 -1.56; H -0.16 2.61 -1.43; C -1.56 0.83 -1.46; H -2.51 1.27 -1.14; C -1.36 -0.51 -1.86; H -2.08 -1.32 -1.78; H -1.04 1.04 0.81; H -1.92 -0.67 1.15; Cl -0.63 -3.06 0.00; H -1.71 -1.39 0.92"}], "lowest_complexes_found": [{"what": "the reactants' complex", "enthalpy_over_the_free_reactants_at_298_K_kJ_mol": {"ωB97M-V": -33.5, "PW6B95-D3(BJ)": -33.5, "PBE0-D3(BJ)": -38.8, "r²SCAN-D4": -37.3, "range": "5.3 kJ/mol, 15% of their mean size", "signs": "agree"}, "entropy_at_298_K_J_mol_K": -126.6, "parting": ["W–H 1.71 Å, order 0.85", "H–Cl 1.32 Å, order 0.86"], "forming": ["W–Cl 3.94 Å, order 0.05", "H–H 1.68 Å, order 0.04"], "charge_on_the_first_reactants_atoms_e": 0.1}]}], "rates": {"°C": [100, 200, 300, 400], "log10_rate_constant_cm3_per_molecule_and_s": {"ωB97M-V": [-29.1, -25.6, -23.3, -21.6], "PW6B95-D3(BJ)": [-27.9, -24.6, -22.5, -20.9], "PBE0-D3(BJ)": [-29.0, -25.5, -23.2, -21.6], "r²SCAN-D4": [-27.9, -24.7, -22.5, -21.0], "range": [1.2, 1.0, 0.8, 0.7]}, "ωB97M-V_log10_chance_per_collision": [-19.7, -16.2, -14.0, -12.3], "ωB97M-V_limited_at_300_°C_by": "a saddle", "ωB97M-V_tunnelling_factor_at_the_highest_saddle": [1.3, 1.2, 1.1, 1.1]}, "run_times": ["search over shapes, conformers and spins, with the learned potential OrbMol-v2, 4 runs (2 to 23 atoms): 10 to 280 s each on 4 vCPUs (AMD EPYC, Intel Xeon).", "ωB97X-D3(BJ) relaxations and vibrations, and single points in four functionals, in PySCF, 2 runs (23 atoms): 2,770 to 4,897 s each on 8 vCPUs (AMD EPYC, Intel Xeon).", "ωB97X-D3(BJ) relaxations and vibrations, and single points in four functionals, in PySCF, 2 runs (2 atoms): 8 s each on 4 vCPUs (AMD EPYC).", "search for a reaction's path, with the learned potential OrbMol-v2, 2 runs (25 atoms): 987 to 1,467 s each on 16 vCPUs (AMD EPYC, Intel Xeon).", "ωB97X-D3(BJ) saddle search and vibrations, and single points in four functionals, in PySCF (25 atoms): 3,044 s on 8 vCPUs (Intel Xeon).", "ωB97X-D3(BJ) relaxation of a complex, its vibrations, and single points in four functionals, in PySCF (25 atoms): 3,610 s on 8 vCPUs (Intel Xeon)."]}